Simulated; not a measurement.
{"formula": "YMnNiC2", "space_group": "I-4m2", "property": "orbital make-up of the electronic states", "method": {"name": "r²SCAN, with Löwdin's projections of the states", "program": "our DFT code", "known_error": "In our tests on 61 crystals, our DFT code and VASP agreed within 0.05 eV on a centre and 1 point on a share nine times in ten, but another choice of orbitals often changes a share by 10 to 60% of itself, and typically moves a centre by 0.1 eV, or by 0.3 for an early metal's d and 0.7 for a metal's p."}, "notes": ["Our DFT code projects the states on free atoms' orbitals, made orthogonal by Löwdin's method, and our own script averages over energy, so counts and shares are approximate.", "A shell's centre is the mean energy of the middle 80% of its filled states, over all its element's atoms, and its marks are the means around their 10% and 90% points. Its count includes its share of the bonds, so a formally empty shell has one too.", "Energies are from the Fermi level, and states are counted down to −12 eV, or −17 for Y 4d and C 2p. A shell may have gaps between its marks, so its centre is a mean and needn't be a level. Weight in a distant band can pull a mark far out, and the centre too.", "Densities of states are of both spins, and are converged to about 5%, except beside narrow peaks and in dips. Those at the Fermi level are averaged over about 0.1 eV, so beside a steep edge they take in its tail.", "The rest of the states lies in shells that aren't named, such as most elements' outer s, or in no orbital, as between the atoms. Most metals' empty p shells aren't projected on, so their neighbours' counts and shares take in part of that weight.", "The d shell of Y is wide enough to take in part of the neighbours' states, so its weight in the filled states and at the Fermi level can be too high."], "values": {"filled_shells": {"Y 4d": {"electrons_per_atom": 2.0, "centre_eV": null, "lower_mark_eV": null, "upper_mark_eV": -0.5}, "Mn 3d": {"electrons_per_atom": 5.8, "centre_eV": -2.51, "lower_mark_eV": -5.7, "upper_mark_eV": -0.5}, "Ni 3d": {"electrons_per_atom": 8.6, "centre_eV": -3.35, "lower_mark_eV": -5.6, "upper_mark_eV": -1.3}, "C 2p": {"electrons_per_atom": 3.4, "centre_eV": -4.68, "lower_mark_eV": -6.5, "upper_mark_eV": -1.9}}, "states_at_the_fermi_level_per_eV_per_atom": 0.43, "mean_states_per_eV_per_atom_in_ranges_from_the_fermi_level": {"−1.5 to 0 eV": 0.64, "−0.3 to 0 eV": 0.4, "0 to 0.3 eV": 0.5, "0 to 1.5 eV": 0.62}, "shares_at_the_fermi_level_percent": {"Mn 3d": 41, "Y 4d": 27, "C 2p": 14, "Ni 3d": 11, "the rest": 6}, "states_at_the_fermi_level_per_eV_per_atom_of_its_element": {"Y 4d": 0.58, "Mn 3d": 0.87, "Ni 3d": 0.24, "C 2p": 0.15}}, "structure": {"cell": {"a": 3.374, "c": 9.964}, "sites": [["Y", "2a", 0, 0, 0], ["Mn", "2c", 0, 0.5, 0.25], ["Ni", "2d", 0, 0.5, 0.75], ["C", "4e", 0, 0, 0.3486]], "relaxed_in": "r²SCAN", "starting_structure": "a guess, made by putting other elements into a known structure and scaling its cell"}, "ground_state": {"method": "r²SCAN", "program": "our DFT code", "energy_above_hull_meV_per_atom": 255, "magnetic_order": "none"}, "notes_on_the_results": {"notes": ["Part of Y 4d lies far down, among the s bands, which pull its lower mark down to −10.4 eV, and can pull its centre too, which comes out at −3.74 eV, so neither is given as a value.", "Within 1.5 eV of the Fermi level the density of states, per eV and atom and averaged over about 0.1 eV, is highest (1.26) at −1.05 eV. It stays above half of that from −1.28 to −0.88 eV. Within 1.5 eV of the Fermi level it is lowest (0.32) at the lower end of that range."]}, "run_times": {"this_property": ["Our DFT code, r²SCAN single point with density of states (5 atoms, 11×11×11 k-mesh, 21×21×21 k-mesh for the density of states): 47 s on 4 vCPUs (AMD EPYC)."]}}